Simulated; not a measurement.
{"property": "segregation of a dopant, solute or vacancy to a planar fault", "host": "RuAl", "host_structure": "B2", "fault": "antiphase boundary on (1 1 2), with a shift of 1/2[1 1 -1]", "guest": "Mn on a site of Ru", "series": ["Guests on sites of Ru at the antiphase boundary on (1 1 2), with a shift of 1/2[1 1 -1] in B2 RuAl"], "definition": "A segregation energy is that of the cell with the guest at a site, less that with it at the reference, 11.6 Å from the fault's middle. A negative one means that the fault binds the guest. As the clean fault relaxed, its two sides moved 0.5 Å sideways from the ideal structure's.", "method": "r²SCAN, with plane waves and PAW, in a fixed periodic cell of 160 sites, in which the faults lie 24 Å apart and the guest 8.4 Å from its images. The learned potential PET-MAD, which knows no charge, relaxed 15 starts, with the guest or its neighbours pushed off each site. r²SCAN relaxed every atom, from each ideal site, keeping each start's symmetry. The plane waves faded out smoothly about a cutoff of 480 eV, with Gaussian smearing of 0.2 eV, and energies are taken to zero width. It was relaxed on 3×3×1 k-points, and its energy is on 9×7×2. The DFT code's search for lower electronic states ran on each final structure, on the coarser mesh, and included magnetic ones. PBEsol and RPBE repeated the main sites as single points on r²SCAN's structures, at 360 and 360 eV. The structures were scaled by 0.998 for PBEsol and 1.013 for RPBE, which brings the pure host to that functional's own volume. There is no spin–orbit coupling, and no vibration or temperature. Neighbours are listed out to 3.15 Å, or to 1.22 times the nearest one's distance if that is more.", "known_errors": "These segregation energies haven't been checked against measurements. Wider or longer cells, or denser k-meshes, moved the energies of ten substitutional solutes in nonmagnetic elemental metals by 0.005 eV (5%) on average, and at most by 0.02. Larger cells weren't tried in compounds. A search with three times the starts and no symmetry changed one of 13 cases drawn at random, none of them an interstitial, by over 0.01 eV. That was Ni in TiN, by 0.06, which can leave its site in several directions. A metal's expansion is an estimate, corrected by the finer mesh's stress and a guessed stiffness, and can differ by 0.05 Å from its relaxed structure's.", "doubts": ["Some of these results are doubtful; see the notes after them."], "segregation_energy_on_the_site_nearest_the_fault's_middle_eV": {"r2SCAN": -0.192, "PBEsol": -0.352, "RPBE": -0.237}, "agreement": "The methods agree on the sign. They span 0.16, or 61% of their mean size.", "sites": [{"height_ang": -0.59, "segregation_energy_eV": {"r2SCAN": -0.192, "PBEsol": -0.352, "RPBE": -0.237}, "r2SCAN": {"without_the_guest": {"neighbours_ang": "2 Ru at 2.499, 1 Al at 2.580, 1 Al at 2.591, 1 Al at 2.643, 2 Al at 2.650, 1 Ru at 2.697, 2 Ru at 2.894, 1 Al at 2.903, 1 Ru at 2.975", "bader_charge_e": -1.26}, "neighbours_ang": "2 Ru at 2.496, 1 Al at 2.622, 1 Ru at 2.622, 1 Al at 2.645, 2 Al at 2.676, 1 Al at 2.729, 1 Al at 2.894, 1 Ru at 2.928, 2 Ru at 2.936", "move_off_the_site_ang": 0.08, "bader_charge_e": 0.27, "moment_muB": 3.3, "segregation_on_the_coarser_mesh_eV": -0.178}}, {"height_ang": -1.69, "segregation_energy_eV": {"r2SCAN": 0.477, "PBEsol": 0.374, "RPBE": 0.411}, "r2SCAN": {"without_the_guest": {"neighbours_ang": "2 Al at 2.511, 1 Al at 2.589, 1 Al at 2.594, 2 Al at 2.648, 1 Ru at 2.697, 1 Al at 2.722, 1 Al at 2.814, 2 Ru at 2.894, 1 Ru at 3.060, 2 Ru at 3.076", "bader_charge_e": -2.3}, "neighbours_ang": "1 Al at 2.598, 2 Al at 2.634, 2 Al at 2.661, 1 Ru at 2.675, 2 Al at 2.724, 1 Ru at 2.829, 2 Ru at 2.860, 2 Ru at 2.989, 1 Al at 3.070", "move_off_the_site_ang": 0.16, "bader_charge_e": 0.08, "moment_muB": 3.36, "segregation_on_the_coarser_mesh_eV": 0.482}}, {"height_ang": -3.02, "segregation_energy_eV": {"r2SCAN": 0.375}, "r2SCAN": {"without_the_guest": {"neighbours_ang": "1 Al at 2.486, 2 Al at 2.516, 1 Al at 2.580, 3 Al at 2.590, 1 Al at 2.602, 1 Ru at 2.975, 2 Ru at 2.997, 1 Ru at 3.002, 2 Ru at 3.076", "bader_charge_e": -2.39}, "neighbours_ang": "2 Al at 2.605, 1 Al at 2.624, 1 Al at 2.648, 4 Al at 2.656, 1 Ru at 2.866, 2 Ru at 2.874, 1 Ru at 2.941, 2 Ru at 3.055", "move_off_the_site_ang": 0.06, "bader_charge_e": 0.0, "moment_muB": 3.28, "segregation_on_the_coarser_mesh_eV": 0.382}}, {"height_ang": -10.35, "segregation_energy_eV": {"r2SCAN": -0.004}, "r2SCAN": {"without_the_guest": {"neighbours_ang": "8 Al at 2.583, 6 Ru at 2.983", "bader_charge_e": -2.12}, "neighbours_ang": "2 Al at 2.655, 5 Al at 2.668, 1 Al at 2.672, 4 Ru at 2.903, 2 Ru at 2.910", "move_off_the_site_ang": 0.0, "bader_charge_e": 0.11, "moment_muB": 3.38, "segregation_on_the_coarser_mesh_eV": -0.003}}, {"height_ang": -11.57, "role": "the reference", "stands_at_eV": 0.0, "r2SCAN": {"without_the_guest": {"neighbours_ang": "8 Al at 2.583, 6 Ru at 2.983", "bader_charge_e": -2.12}, "neighbours_ang": "2 Al at 2.655, 4 Al at 2.666, 2 Al at 2.673, 2 Ru at 2.902, 4 Ru at 2.908", "move_off_the_site_ang": 0.0, "bader_charge_e": 0.1, "moment_muB": 3.38}}], "relaxation_volume_at_the_reference_from_the_cell's_pressure_r2SCAN_ang3": 1.5, "clean_fault_r2SCAN": {"energy_mJ_per_m2": 942, "expansion_along_the_normal_ang": 0.1, "volume_for_each_site_ang3": 13.33}, "perfect_crystal_r2SCAN": {"space_group": "Pm-3m (221)", "unstrained_cell_to_which_the_indices_refer": {"a_ang": 2.983, "b_ang": 2.983, "c_ang": 2.983, "alpha": 90.0, "beta": 90.0, "gamma": 90.0}, "bulk_modulus_at_fixed_shape_and_sites_GPa": 220}, "structures_r2SCAN": {"about": "The atoms are those nearest the guest, in Å from it, with z along the fault's normal.", "cell_ang": [[8.438, 0.0, 0.0], [0.0, 10.334, 0.0], [0.0, -1.344, 24.459]], "at_a_height_of_-0.59_ang": ["Mn 0.000 0.000 0.000", "Ru 2.114 0.490 1.233", "Ru -2.114 0.490 1.233", "Ru 0.000 -1.207 2.327", "Al 0.000 2.618 -0.147", "Al 0.000 -2.643 -0.112", "Al 2.131 -0.892 -1.351", "Al -2.131 -0.892 -1.351", "Al 0.000 0.939 -2.562", "Al 0.000 1.377 2.545", "Ru 0.000 -1.652 -2.418", "Ru 2.107 1.689 -1.152", "Ru -2.107 1.689 -1.152", "Al 2.109 -2.096 1.335", "Al -2.109 -2.096 1.335", "Al 2.103 3.061 1.348", "Al -2.103 3.061 1.348", "Ru 4.219 0.040 -0.065", "Ru 2.117 -3.471 -1.149", "Ru -2.117 -3.471 -1.149", "Ru 2.106 0.058 -3.718", "Ru -2.106 0.058 -3.718", "Ru 0.000 3.498 -2.475", "Al 2.106 -0.410 3.724", "Al -2.106 -0.410 3.724", "Al 0.000 -3.786 2.554", "Ru 0.000 3.975 2.360", "Ru 2.108 2.179 3.679", "Ru -2.108 2.179 3.679"], "at_the_reference": ["Mn 0.000 0.000 0.000", "Al 0.000 2.655 -0.003", "Al 0.000 -2.656 0.000", "Al -2.178 0.891 1.253", "Al -2.177 -0.888 -1.257", "Al 2.178 0.891 1.253", "Al 2.177 -0.888 -1.257", "Al 0.000 0.895 -2.518", "Al 0.000 -0.895 2.519", "Ru 0.000 1.673 2.370", "Ru 0.000 -1.673 -2.373", "Ru -2.055 -1.678 1.188", "Ru 2.055 -1.678 1.188", "Ru -2.055 1.680 -1.190", "Ru 2.055 1.680 -1.190", "Ru 4.219 -0.001 0.001", "Ru -2.115 0.002 3.658", "Ru 2.115 0.002 3.658", "Ru -2.114 -3.451 -1.222", "Ru 2.114 -3.451 -1.222", "Ru -2.115 0.003 -3.662", "Ru -2.115 3.454 1.219", "Ru 2.115 0.003 -3.662", "Ru 2.115 3.454 1.219", "Ru 0.000 -3.456 2.441", "Ru 0.000 3.457 -2.443"]}, "notes_on_the_results": {"doubts": ["In PBEsol the largest moments at the main sites are 2.87, 2.47 and 2.71 μB, unlike r²SCAN's, so its energies are of another magnetic state."]}, "run_times": ["r²SCAN relaxation of the perfect crystal, in the DFT code (2 atoms): 15 s on 8 vCPUs (AMD EPYC).", "a search of a boundary's structures on the learned potential PET-MAD (40 atoms): 31 s on 16 vCPUs (Intel Xeon).", "r²SCAN relaxation of a fault, with single points of it and of the perfect crystal, in the DFT code (40 atoms): 887 s on 16 vCPUs (AMD EPYC).", "a search of a guest's sites and forms on the learned potential PET-MAD (160 atoms): 61 s on 16 vCPUs (AMD EPYC).", "r²SCAN runs of the wide cell without a guest, in the DFT code, 2 runs (160 atoms): 183 to 278 s each on 16 vCPUs (AMD EPYC).", "r²SCAN relaxation and single point of a guest at one site, in the DFT code, 5 runs (160 atoms): 844 to 2,007 s each on 32 vCPUs (AMD EPYC, AMD EPYC 9755).", "PBEsol search for the perfect crystal's volume, in the DFT code (2 atoms): 6 s on 8 vCPUs (AMD EPYC).", "PBEsol single points on r²SCAN's structures, in the DFT code (160 atoms): 753 s on 16 vCPUs (Intel Xeon).", "PBEsol single points on r²SCAN's structures, in the DFT code, 2 runs (160 atoms): 27 to 29 s each on one H100.", "RPBE search for the perfect crystal's volume, in the DFT code (2 atoms): 9 s on 8 vCPUs (AMD EPYC).", "RPBE single points on r²SCAN's structures, in the DFT code, 3 runs (160 atoms): 27 to 28 s each on one H100."]}